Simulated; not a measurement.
{"formula": "PaCoAl", "space_group": "P-62m", "property": "orbital make-up of the electronic states", "method": {"name": "r²SCAN, with Löwdin's projections of the states", "program": "our DFT code", "known_error": "In our tests on 61 crystals, our DFT code and VASP agreed within 0.05 eV on a centre and 1 point on a share nine times in ten, but another choice of orbitals often changes a share by 10 to 60% of itself, and typically moves a centre by 0.1 eV, or by 0.3 for an early metal's d and 0.7 for a metal's p."}, "notes": ["Our DFT code projects the states on free atoms' orbitals, made orthogonal by Löwdin's method, and our own script averages over energy, so counts and shares are approximate.", "A shell's centre is the mean energy of the middle 80% of its filled states, over all its element's atoms, and its marks are the means around their 10% and 90% points. Its count includes its share of the bonds, so a formally empty shell has one too.", "Energies are from the Fermi level, and states are counted down to −12 eV, or −17 for Pa 6d and Al 3p. A shell may have gaps between its marks, so its centre is a mean and needn't be a level. Weight in a distant band can pull a mark far out, and the centre too.", "In reality the 5f states of Pa are much changed by spin–orbit coupling and by correlation, which are left out, so their figures are only a rough guide.", "Densities of states are of both spins, and are converged to about 5%, except beside narrow peaks and in dips. Those at the Fermi level are averaged over about 0.1 eV, so beside a steep edge they take in its tail.", "The rest of the states lies in shells that aren't named, such as most elements' outer s, or in no orbital, as between the atoms. Most metals' empty p shells aren't projected on, so their neighbours' counts and shares take in part of that weight.", "The d shell of Pa is wide enough to take in part of the neighbours' states, so its weight in the filled states and at the Fermi level can be too high.", "The remaining notes are on the crystal's structure and ground state.", "Few compounds of Pa have been made, so a missing competing phase is likelier than usual.", "DFT can miss strong correlation in the 5f bands of protactinium, so the real states at the Fermi level may be quite different."], "values": {"filled_shells": {"Pa 6d": {"electrons_per_atom": 3.4, "centre_eV": -2.77, "lower_mark_eV": -5.4, "upper_mark_eV": -0.6}, "Pa 5f": {"electrons_per_atom": 1.6, "centre_eV": -1.31, "lower_mark_eV": -2.9, "upper_mark_eV": -0.2}, "Co 3d": {"electrons_per_atom": 7.8, "centre_eV": -1.95, "lower_mark_eV": -3.1, "upper_mark_eV": -0.9}, "Al 3p": {"electrons_per_atom": 2.0, "centre_eV": -2.8, "lower_mark_eV": -6.0, "upper_mark_eV": -0.6}}, "states_at_the_fermi_level_per_eV_per_atom": 0.57, "mean_states_per_eV_per_atom_in_ranges_from_the_fermi_level": {"−1.5 to 0 eV": 0.93, "−0.3 to 0 eV": 0.68, "0 to 0.3 eV": 0.58, "0 to 1.5 eV": 2.05}, "shares_at_the_fermi_level_percent": {"Pa 5f": 47, "Pa 6d": 21, "Co 3d": 16, "Al 3p": 10, "the rest": 6}, "states_at_the_fermi_level_per_eV_per_atom_of_its_element": {"Pa 6d": 0.36, "Pa 5f": 0.79, "Co 3d": 0.28, "Al 3p": 0.17}}, "structure": {"cell": {"a": 6.706, "c": 3.953}, "sites": [["Pa", "3f", 0.4219, 0, 0], ["Co", "1a", 0, 0, 0], ["Co", "2d", "1/3", "2/3", 0.5], ["Al", "3g", 0.7672, 0, 0.5]], "relaxed_in": "r²SCAN", "starting_structure": "a guess, made by putting other elements into another crystal's structure, and relaxing or resizing it with learned potentials"}, "ground_state": {"method": "r²SCAN", "program": "our DFT code", "energy_above_hull_meV_per_atom": 0, "magnetic_order": "none"}, "notes_on_the_results": {"notes": ["Within 1.5 eV of the Fermi level the density of states, per eV and atom and averaged over about 0.1 eV, is highest (3.79) at the upper end of that range. Within 1.5 eV of the Fermi level it is lowest (0.56) at +0.05 eV."]}, "run_times": {"this_property": ["Our DFT code, r²SCAN single point with density of states (9 atoms, 324 k-points, 2,448-point k-mesh for the density of states): 39 s on 16 vCPUs (Intel Xeon)."]}}